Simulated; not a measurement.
{"property": "energy of slip along a plane", "host": "PbSe", "host_structure": "rock-salt", "slip": "slip by 1/2[1 1 0] on (0 0 1)", "series": ["The slip by 1/2[1 1 0] on (0 0 1) in rock-salt crystals", "Slip in rock-salt PbSe"], "definition": "It's the generalised stacking-fault energy: the excess over the perfect crystal, for each unit of area, as the crystal above a plane slips on that below. Its highest value is the unstable fault energy, and isn't a dislocation's Peierls barrier. On the straight path the atoms and the cell relax only along the normal. Its second half mirrors its first. No atom relaxes along the vector, and the plane keeps its smallest cell, so a lower route may exist. Where the plane has unlike gaps between its layers of atoms, the curve is for one of them, which the structure shows.", "method": "r²SCAN, with plane waves and PAW, in a leaning periodic cell of 14 atoms with no vacuum, and one slip plane in its 22 Å. The learned potential PET-MAD mapped 165 shifts, up to 1.5 Å to either side of the straight path. It found no route over 4% lower, and r²SCAN's top fell by under 2% when it was shaken and freed sideways. The plane waves faded out smoothly about a cutoff of 450 eV, with Gaussian smearing of 0.05 eV, and energies are taken to zero width. It was relaxed on 6×6×2 (generalised) k-points, and its energy is on 11×11×3 (generalised). The DFT code's search for lower electronic states ran on each final structure, and included magnetic ones. HSE06, PBEsol and LDA repeated the highest points as single points on r²SCAN's structures, at 300, 300 and 300 eV. The structures were scaled by 0.988 for PBEsol and 0.978 for LDA, which brings the pure host to that functional's own volume. HSE06 took the coarser mesh, and its energies add r²SCAN's change from that to the finer one. There is no spin–orbit coupling, and no vibration or temperature. Neighbours are listed out to 3.77 Å, or to 1.22 times the nearest one's distance if that is more.", "known_errors": "The energy of slip hasn't been checked against measurements. Cells half as long again moved six curves' tops by 0.3% on average. A search on a wider grid, with about four times the points, found no lower unbroken path for any of 20 curves drawn at random.", "geometry_r2SCAN": {"vector_in_the_printed_cells_ang": [0.0, 4.369, 0.0], "its_length_ang": 4.369, "gap_between_the_atomic_planes_ang": 3.089}, "straight_path": {"highest_energy_mJ_per_m2": {"r2SCAN": 274, "HSE06": 282, "PBEsol": 301, "LDA": 323}, "agreement": "The methods agree on the sign. They span 49, or 17% of their mean size.", "its_share_of_the_vector": 0.5, "steepest_slope_r2SCAN_GPa": 2.11, "curve_r2SCAN": {"share_of_the_vector": [0.062, 0.125, 0.188, 0.25, 0.312, 0.375, 0.438, 0.5], "energy_mJ_per_m2": [16.3, 59.6, 116, 171, 216, 248, 268, 274], "restoring_stress_GPa": [1.16, 1.92, 2.09, 1.86, 1.44, 0.95, 0.47, 0.0], "expansion_along_the_normal_ang": [-0.01, -0.02, -0.01, 0.01, 0.02, 0.05, 0.06, 0.06], "gap_on_the_mesh_eV": [0.77, 0.7, 0.68, 0.69, 0.72, 0.75, 0.76, 0.77], "shortest_distance_across_the_plane_ang": ["Pb–Se 3.11", "Pb–Se 3.18", "Pb–Se 3.29", "Se–Pb 3.41", "Pb–Se 3.54", "Pb–Se 3.69", "Se–Pb 3.83", "Pb–Pb 3.97"]}, "at_the_highest_point_r2SCAN": {"on_the_coarser_mesh_mJ_per_m2": 271, "nearest_inequivalent_atoms": [{"element": "Pb", "height_ang": -4.57, "neighbours_ang": "1 Se at 2.907, 4 Se at 3.089, 1 Se at 3.217", "bader_charge_e": 0.94}, {"element": "Se", "height_ang": -4.56, "neighbours_ang": "1 Pb at 2.907, 4 Pb at 3.089, 1 Pb at 3.224", "bader_charge_e": -0.94}, {"element": "Se", "height_ang": -1.66, "neighbours_ang": "1 Pb at 2.907, 4 Pb at 3.089", "bader_charge_e": -0.94}, {"element": "Pb", "height_ang": -1.65, "neighbours_ang": "1 Se at 2.907, 4 Se at 3.089", "bader_charge_e": 0.93}, {"element": "Pb", "height_ang": 1.66, "neighbours_ang": "1 Se at 2.907, 4 Se at 3.089", "bader_charge_e": 0.93}], "cell_ang": [[4.369, 0.0, 0.0], [0.0, 4.369, 0.0], [-2.184, 0.0, 21.685]], "atoms_ang": ["Pb 2.184 2.184 1.476", "Se 0.000 0.000 1.472", "Pb 0.000 0.000 4.689", "Se 2.184 2.184 4.700", "Pb 2.184 2.184 7.607", "Se 0.000 0.000 7.596", "Pb 0.000 2.184 10.919", "Se 2.184 0.000 10.929", "Pb 2.184 0.000 13.836", "Se 0.000 2.184 13.826", "Pb 0.000 2.184 17.050", "Se 2.184 0.000 17.054", "Pb 2.184 0.000 20.105", "Se 0.000 2.184 20.105"]}}, "perfect_crystal_r2SCAN": {"space_group": "Fm-3m (225)", "unstrained_cell_to_which_the_indices_refer": {"a_ang": 6.178, "b_ang": 6.178, "c_ang": 6.178, "alpha": 90.0, "beta": 90.0, "gamma": 90.0}, "bulk_modulus_at_fixed_shape_and_sites_GPa": 52, "unstrained_gap_eV": 0.67, "atoms": [{"element": "Pb", "neighbours_ang": "6 Se at 3.089", "bader_charge_e": 0.96}, {"element": "Se", "neighbours_ang": "6 Pb at 3.089", "bader_charge_e": -0.96}]}, "run_times": ["r²SCAN relaxation of the perfect crystal, in the DFT code (2 atoms): 11 s on 8 vCPUs (AMD EPYC).", "a search of paths of slip on the learned potential PET-MAD (8 atoms): 30 s on 16 vCPUs (Intel Xeon).", "r²SCAN single points of the perfect crystal, in the DFT code (14 atoms): 82 s on 8 vCPUs (AMD EPYC 9755).", "r²SCAN relaxations and single points along a slip, in the DFT code, 2 runs (14 atoms): 191 to 957 s each on 16 vCPUs (AMD EPYC 9755).", "HSE06 single points on r²SCAN's structures, in the DFT code (14 atoms): 339 s on 16 vCPUs (AMD EPYC 9755).", "PBEsol search for the perfect crystal's volume, in the DFT code (2 atoms): 6 s on 8 vCPUs (AMD EPYC 9755).", "PBEsol single points on r²SCAN's structures, in the DFT code (14 atoms): 42 s on 16 vCPUs (AMD EPYC 9755).", "LDA search for the perfect crystal's volume, in the DFT code (2 atoms): 8 s on 8 vCPUs (AMD EPYC 9755).", "LDA single points on r²SCAN's structures, in the DFT code (14 atoms): 51 s on 16 vCPUs (AMD EPYC 9755)."]}